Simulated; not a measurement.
{"property": "energy of a planar fault", "host": "AlN", "host_structure": "wurtzite", "fault": "inversion domain boundary of the type IDB* on (1 0 -1 0)", "condition": "2×10²⁰ free holes per cm³", "series": ["The inversion domain boundary of the type IDB* on (1 0 -1 0) in wurtzite AlN, by free carriers"], "definition": "The energy is the excess over the perfect crystal, for each unit of the fault's area. The two elements change places across the boundary, and one side is shifted by c/2, so that as built no like atoms bond. The carriers have a uniform background of opposite charge in place of dopants, in the neutral crystal's lattice. The smearing weakens their binding, and a deep level can draw only on the carriers of this short cell.", "method": "r²SCAN, with plane waves and PAW, in a periodic cell of 88 atoms with no vacuum, and two boundaries in its 59 Å. Its structure was searched for in the unstrained neutral crystal. The learned potential PET-MAD relaxed 4 shaken starts, and 4 in cells doubled in the plane. r²SCAN relaxed the ideal structure, the potential's lowest and a shake of the best, with the atoms and the cell's third vector free. No atom was added or removed. The best was then shaken and relaxed again with the free carriers, so a quite different form that this favours would be missed. The plane waves faded out smoothly about a cutoff of 510 eV, with Gaussian smearing of 0.1 eV, and energies are taken to zero width. It was relaxed on 16×10×1 k-points, and its energy is on 33×20×2. The DFT code's search for lower electronic states ran on each final structure, on the coarser mesh, and included magnetic ones. HSE06, PBEsol and LDA repeated it as single points on r²SCAN's structures, at 480, 480 and 480 eV. The structures were scaled by 1.002 for PBEsol and 0.994 for LDA, which brings the pure host to that functional's own volume. HSE06 took the coarser mesh, and its energies add r²SCAN's change from that to the finer one. There is no spin–orbit coupling, and no vibration or temperature. Neighbours are listed out to 2.30 Å, or to 1.22 times the nearest one's distance if that is more.", "known_errors": "Boundaries of this sort haven't been checked against measurements. Cells half as long again moved 14 faults' energies by 1.2 mJ/m² (0.5%) on average, and at most by 9 (2.5%). A search with about three times the starts changed none of 19 boundaries drawn at random. The effect of strain or of carriers hasn't been checked against measurements.", "fault_energy_mJ_per_m2": {"r2SCAN": 242, "HSE06": 239, "PBEsol": 249, "LDA": 262}, "agreement": "The methods agree on the sign. They span 23, or 9% of their mean size.", "at_the_fault_r2SCAN": {"energy_for_each_cell_of_the_plane_meV": 233.3, "area_of_that_cell_ang2": 15.47, "on_the_coarser_mesh_mJ_per_m2": 242, "expansion_along_the_normal_ang": 0.029, "nearest_inequivalent_atoms": [{"element": "Al", "height_ang": -4.5, "neighbours_ang": "3 N at 1.888, 1 N at 1.902", "bader_charge_e": 2.5}, {"element": "N", "height_ang": -4.5, "neighbours_ang": "2 Al at 1.885, 1 Al at 1.890, 1 Al at 1.902", "bader_charge_e": -2.5}, {"element": "Al", "height_ang": -3.61, "neighbours_ang": "2 N at 1.885, 2 N at 1.897", "bader_charge_e": 2.5}, {"element": "N", "height_ang": -3.6, "neighbours_ang": "2 Al at 1.888, 1 Al at 1.893, 1 Al at 1.898", "bader_charge_e": -2.5}, {"element": "N", "height_ang": -1.81, "neighbours_ang": "2 Al at 1.873, 2 Al at 1.893", "bader_charge_e": -2.5}, {"element": "Al", "height_ang": -1.8, "neighbours_ang": "2 N at 1.871, 2 N at 1.893", "bader_charge_e": 2.51}, {"element": "Al", "height_ang": -0.94, "neighbours_ang": "2 N at 1.873, 1 N at 1.882, 1 N at 1.923", "bader_charge_e": 2.5}, {"element": "N", "height_ang": -0.94, "neighbours_ang": "2 Al at 1.871, 1 Al at 1.882, 1 Al at 1.923", "bader_charge_e": -2.49}]}, "perfect_crystal_r2SCAN": {"space_group": "P6_3mc (186)", "unstrained_cell_to_which_the_indices_refer": {"a_ang": 3.107, "b_ang": 3.107, "c_ang": 4.979, "alpha": 90.0, "beta": 90.0, "gamma": 120.0}, "bulk_modulus_at_fixed_shape_and_sites_GPa": 211, "unstrained_gap_eV": 4.91, "atoms": [{"element": "Al", "neighbours_ang": "3 N at 1.888, 1 N at 1.901", "bader_charge_e": 2.5}, {"element": "N", "neighbours_ang": "3 Al at 1.888, 1 Al at 1.901", "bader_charge_e": -2.5}]}, "structure_r2SCAN": {"space_group": "Pnnm (58)", "cell_ang": [[3.107, 0.0, 0.0], [0.0, 4.979, 0.0], [0.0, 0.0, 59.256]], "atoms_ang": ["Al 0.001 -0.038 0.870", "N 0.001 3.040 0.870", "Al 1.554 2.452 1.766", "N 1.554 0.551 1.767", "Al 1.554 -0.038 3.560", "N 1.554 3.040 3.561", "Al 0.001 2.452 4.457", "N 0.001 0.551 4.457", "Al 0.001 -0.038 6.251", "N 0.001 3.040 6.251", "Al 1.554 2.451 7.146", "N 1.554 0.550 7.148", "Al 1.554 -0.037 8.942", "N 1.554 3.040 8.942", "Al 0.001 2.448 9.832", "N 0.001 0.550 9.839", "Al 0.001 -0.041 11.638", "N 0.001 3.046 11.630", "Al 1.554 2.462 12.498", "N 1.554 0.539 12.505", "N 1.554 2.560 14.378", "Al 1.554 0.636 14.384", "N 0.001 0.053 15.253", "Al 0.001 3.140 15.245", "N 0.001 2.549 17.044", "Al 0.001 0.651 17.051", "N 1.554 0.059 17.941", "Al 1.554 3.136 17.941", "N 1.554 2.548 19.735", "Al 1.554 0.648 19.737", "N 0.001 0.059 20.631", "Al 0.001 3.137 20.632", "N 0.001 2.548 22.425", "Al 0.001 0.647 22.426", "N 1.554 0.059 23.322", "Al 1.554 3.137 23.323", "N 1.554 2.548 25.116", "Al 1.554 0.647 25.116", "N 0.001 0.058 26.013", "Al 0.001 3.137 26.013", "N 0.001 2.548 27.807", "Al 0.001 0.647 27.807", "N 1.554 0.058 28.704", "Al 1.554 3.136 28.704", "N 1.554 2.548 30.498", "Al 1.554 0.647 30.498", "N 0.001 0.058 31.395", "Al 0.001 3.137 31.394", "N 0.001 2.548 33.189", "Al 0.001 0.647 33.188", "N 1.554 0.059 34.085", "Al 1.554 3.137 34.085", "N 1.554 2.548 35.879", "Al 1.554 0.648 35.879", "N 0.001 0.059 36.776", "Al 0.001 3.138 36.774", "N 0.001 2.549 38.570", "Al 0.001 0.647 38.570", "N 1.554 0.060 39.467", "Al 1.554 3.140 39.460", "N 1.554 2.543 41.258", "Al 1.554 0.651 41.266", "N 0.001 0.070 42.133", "Al 0.001 3.126 42.126", "Al 0.001 -0.027 44.012", "N 0.001 3.029 44.006", "Al 1.554 2.448 44.873", "N 1.554 0.556 44.881", "Al 1.554 -0.042 46.679", "N 1.554 3.039 46.672", "Al 0.001 2.452 47.569", "N 0.001 0.550 47.569", "Al 0.001 -0.039 49.365", "N 0.001 3.040 49.363", "Al 1.554 2.451 50.260", "N 1.554 0.551 50.259", "Al 1.554 -0.038 52.054", "N 1.554 3.040 52.053", "Al 0.001 2.452 52.951", "N 0.001 0.551 52.950", "Al 0.001 -0.038 54.744", "N 0.001 3.040 54.744", "Al 1.554 2.452 55.641", "N 1.554 0.551 55.641", "Al 1.554 -0.038 57.435", "N 1.554 3.040 57.435", "Al 0.001 2.452 58.332", "N 0.001 0.551 58.332"]}, "notes_on_the_results": {"doubts": ["In HSE06 the DFT code warned of excitonic_instability. That is a numerical caution on a cell with little or no gap, and not a finding."]}, "run_times": ["r²SCAN relaxation of the perfect crystal, in the DFT code (4 atoms): 10 s on 8 vCPUs (AMD EPYC).", "a search of a boundary's structures on the learned potential PET-MAD (88 atoms): 56 s on 16 vCPUs (AMD EPYC).", "r²SCAN relaxation of a fault, with single points of it and of the perfect crystal, in the DFT code (88 atoms): 711 s on 16 vCPUs (AMD EPYC).", "r²SCAN relaxation of a fault under its strain or carriers, with single points of it and of the perfect crystal, in the DFT code, in which at least one calculation stopped for want of memory (88 atoms): 2,550 s on 16 vCPUs (AMD EPYC).", "HSE06 single points on r²SCAN's structures, in the DFT code (88 atoms): 923 s on 32 vCPUs (AMD EPYC).", "PBEsol search for the perfect crystal's volume, in the DFT code (4 atoms): 4 s on 8 vCPUs (AMD EPYC).", "PBEsol single points on r²SCAN's structures, in the DFT code, 2 runs (88 atoms): 144 to 257 s each on 32 vCPUs (AMD EPYC, Intel Xeon).", "LDA search for the perfect crystal's volume, in the DFT code (4 atoms): 4 s on 8 vCPUs (AMD EPYC).", "LDA single points on r²SCAN's structures, in the DFT code, 2 runs (88 atoms): 159 to 199 s each on 32 vCPUs (AMD EPYC, Intel Xeon)."]}